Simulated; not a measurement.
{"material": "P6₃/mmc Hf(0001) on Fm-3m Mg₂Sn(111)", "family": "metals on semiconductors and insulators", "design": {"substrate": "Mg2Sn", "film": "Hf", "fit": 1}, "method": "One abrupt interface between two stoichiometric slabs in vacuum, at 0 K, with the film strained to the substrate. Indices are on the axes of each space group's standard setting. Each crystal was relaxed beforehand in r²SCAN+rVV10 in VASP. The learned potential PET-MAD ranked its faces and endings, and with D3 chose the arrangement, and but for magnetic metals and some other magnets set the film's thinning and inner displacements and each slab's far face, which DFT holds as they are. r²SCAN+rVV10 in our DFT code (PAW, 480 eV, dipole correction) relaxed up to 6 Å on each side of the interface, and the same atoms of each slab alone, for up to three pairs of endings. The values are those of the pair with the highest work of separation less the cost of its two cuts, which is the potential's less what the bare slabs gain in DFT. Band edges are those of the unstrained bulk crystals in HSE06, plus any spin–orbit shift from r²SCAN in VASP, lined up by the atoms' potentials in each slab's middle, and followed to the interface along any field there.", "check_against_measurements": {"summary": "The barriers were compared with published measurements on 249 pairs, whatever face was measured and with a pair's two barriers related by its measured gap, and were 0.45 eV off for electrons and 0.53 for holes (root mean square), with the largest misses on wide gaps. Their differences between two substrates under one metal beat predicting none, though for electrons only narrowly without the gaps of over 5 eV, but those between two metals on one substrate didn't: they were 0.44 eV off against 0.38, though 70% of those measured at 0.2 eV or more had the right sign. The works were compared with those of 62 pairs, mostly from liquid drops on ceramics or glass and then raised by 28% (the median by which the solid metals' calculated surface energies exceed their liquids' measured surface tensions), and were 0.76 J/m² too high on average, most of all on nitrides, SiC and diamond, and their differences were worse than predicting none (1.04 against 0.54 J/m²). The dipole is unchecked. Where two metals' barriers were calculated to differ by 0.65 eV or more, the measured difference was typically a third of that, so a ranking of metals is the calculation's, and may not hold in real contacts. The 25 electron barriers that were calculated at 0.6 eV or less, with 1.5 eV or more for holes, were 0.5 eV too low on average. About a fifth of the library was added after this comparison: most of its magnets, ordered alloys and semimetals, every crystal of over 24 atoms, and those with Pr, Nd or a noble gas. Eleven electron barriers with those metals, seven of them Cr's, were then 0.77 eV off, or 0.43 without Cr on BN, which was 2.2 eV too low. Three more were stopped unfinished.", "properties": {"electron barrier": {"bar": "missed, with an error in a change of substrate of 0.63 eV, against a bar of 0.40 and 1.31 for predicting no change", "least_change_taken_as_resolved": "0.65 eV"}, "hole barrier": {"bar": "missed, with an error in a change of substrate of 0.80 eV, against a bar of 0.40 and 1.71 for predicting no change", "least_change_taken_as_resolved": "0.8 eV"}}, "failed": {"a barrier's change between two metals on one substrate": "an error of 0.44 eV, against a bar of 0.40 and 0.38 for predicting no change", "work of separation": "an error in a change of 1.04 J/m², against a bar of 0.45 and 0.54 for predicting no change"}}, "known_limit": "Against measurements of liquid metals on crystals with a gap, this method's works of separation did worse than predicting no change. They are those of ideal, clean faces, and can be many times the measured ones, above all on diamond, SiC and nitrides. Our DFT code often warns that a k-mesh, which is shifted off Γ, lacks the crystal's symmetry. For 107 bulk crystals with that warning, the HSE06 gaps were within 0.1 eV of VASP's. Its effect on the slabs is untested.", "warnings": ["Nothing tests how far the two crystals would react in time, or whether this interface could be grown. Other faces, endings or oxygen contents can give very different values."], "caution": "Some of these results are doubtful; see the notes after them.", "substrate": {"formula": "Mg2Sn", "space_group": "Fm-3m", "lattice_lengths_A": [6.737, 6.737, 6.737], "face": "(111)", "cells_in_the_ending": 1, "outer_planes_before_relaxing": "Mg, Sn at 1.0 Å, Mg at 1.9 Å", "on_the_relaxed_bare_face": "each element's outermost atom lies at a depth of 0.0 Å for Mg and 0.6 Å for Sn", "hse06_gap_eV": 0.04, "r2scan_rvv10_gap_without_spin_orbit_coupling_eV": 0.2, "spin_orbit_coupling_included": true, "bare_ionisation_energy_eV": 3.21, "bare_electron_affinity_eV": 3.17}, "film": {"formula": "Hf", "space_group": "P6_3/mmc", "lattice_lengths_A": [3.183, 3.183, 5.022], "face": "(0001)", "cells_in_the_ending": 1, "outer_planes_before_relaxing": "Hf, Hf at 2.5 Å", "note": "The lattice lengths are the unstrained crystal's, and the bare levels the strained film's.", "bare_work_function_eV": 4.63}, "fit": "9 cells of Hf(0001) on 4 of Mg₂Sn(111), with [2-1-10] along [10-1], in 78.6 Å² and 117 atoms; the film is strained by −0.2% and −0.2% in the plane and +0.1% along its normal", "values": {"electron_barrier_eV": -0.16, "hole_barrier_eV": 0.2, "work_of_separation_J_per_m2": 1.79, "shortest_distance_across_A": 2.83, "interface_dipole_eV": 1.62}, "standard_errors": {"electron_barrier_eV": 0.2, "hole_barrier_eV": 0.2, "interface_dipole_eV": 0.2}, "definitions": {"electron_barrier_eV": "The substrate's conduction edge less the Fermi level.", "hole_barrier_eV": "The Fermi level less the substrate's valence edge.", "work_of_separation_J_per_m2": "The energy to part the interface into two relaxed slabs, with the film still strained.", "shortest_distance_across_A": "The shortest distance between an atom of the substrate and one of the film.", "interface_dipole_eV": "How far joining raises the film's levels against the substrate's, from where a common vacuum level puts them.", "standard_errors": "Rough allowances for tied endings, a field in a slab, charge in r²SCAN's bands or a semimetal's gap on the k-mesh. They aren't statistical, and leave out the method's own error."}, "search": ["the learned potential PET-MAD, with D3's dispersion, relaxed 32 placings, and has a work of separation of 1.86 J/m² for this one", "Mg₂Sn ends, before relaxing and in one cell of its face, in Mg, Sn at 1.0 Å, Mg at 1.9 Å", "Hf ends, before relaxing and in one cell of its face, in Hf, Hf at 2.5 Å"], "other_endings": [], "bonding": "shortest distance across 2.83 Å (Hf–Mg, the film's atom first); contacts within 1.17 times their covalent radii and 0.7 Å of both atoms' shortest: Hf–Mg 15.3 per nm² at 2.83–3.26 Å, Hf–Sn 15.3 per nm² at 3.08–3.61 Å", "structure": {"cell_A": [[9.528, 0.0, 0.0], [-4.764, 8.252, 0.0], [0.0, 0.0, 48.0]], "symbols": "Mg Sn Mg Mg Sn Mg Mg Sn Mg Mg Sn Mg Mg Sn Mg Mg Sn Mg Mg Sn Mg Mg Sn Mg Mg Sn Mg Mg Sn Mg Mg Sn Mg Mg Sn Mg Mg Sn Mg Mg Sn Mg Mg Sn Mg Mg Sn Mg Mg Sn Mg Mg Sn Mg Mg Sn Mg Mg Sn Mg Mg Sn Mg Mg Sn Mg Mg Sn Mg Mg Sn Mg Hf Hf Hf Hf Hf Hf Hf Hf Hf Hf Hf Hf Hf Hf Hf Hf Hf Hf Hf Hf Hf Hf Hf Hf Hf Hf Hf Hf Hf Hf Hf Hf Hf Hf Hf Hf Hf Hf Hf Hf Hf Hf Hf Hf Hf", "substrate_atoms": 72, "positions_from_the_learned_potential_A": [[-4.76, 8.25, 7.45], [2.38, 1.37, 8.1], [0.0, 2.75, 9.19], [2.39, 1.37, 11.07], [0.0, 2.75, 12.08], [0.0, 0.0, 13.05], [0.0, 2.75, 14.99], [0.0, 0.0, 15.97], [2.38, 1.38, 16.94], [0.0, 0.0, 18.88], [2.38, 1.38, 19.86], [0.0, 2.75, 20.83], [2.38, 1.38, 22.77], [-0.0, 2.75, 23.75], [-4.76, 8.25, 24.76], [0.0, 2.6, 26.62], [4.76, 8.24, 28.14], [2.52, 1.45, 28.18], [-2.38, 4.13, 7.45], [-0.0, 5.5, 8.1], [-2.38, 6.87, 9.19], [0.0, 5.5, 11.07], [-2.38, 6.88, 12.08], [-2.38, 4.13, 13.05], [-2.38, 6.88, 14.99], [-2.38, 4.13, 15.97], [0.0, 5.5, 16.94], [-2.38, 4.13, 18.88], [0.0, 5.5, 19.86], [-2.38, 6.88, 20.83], [0.0, 5.5, 22.77], [-2.38, 6.88, 23.75], [-2.36, 4.14, 24.7], [-2.51, 6.94, 26.62], [-2.33, 4.15, 27.6], [-0.0, 5.5, 27.79], [0.0, 8.25, 7.45], [7.15, 1.37, 8.1], [4.77, 2.75, 9.19], [7.15, 1.37, 11.07], [4.76, 2.75, 12.08], [4.76, -0.0, 13.05], [4.76, 2.75, 14.99], [4.76, -0.0, 15.97], [7.15, 1.38, 16.94], [4.76, -0.0, 18.88], [7.15, 1.38, 19.86], [4.76, 2.75, 20.83], [7.15, 1.38, 22.77], [4.76, 2.75, 23.75], [0.0, 8.23, 24.7], [4.76, 2.75, 26.57], [-0.0, 8.18, 27.59], [7.01, 1.44, 28.18], [2.38, 4.13, 7.45], [4.76, 5.5, 8.1], [2.38, 6.87, 9.19], [4.77, 5.5, 11.07], [2.38, 6.88, 12.08], [2.38, 4.13, 13.05], [2.38, 6.88, 14.99], [2.38, 4.13, 15.97], [4.76, 5.5, 16.94], [2.38, 4.13, 18.88], [4.76, 5.5, 19.86], [2.38, 6.88, 20.83], [4.76, 5.5, 22.77], [2.38, 6.88, 23.75], [2.36, 4.14, 24.7], [2.51, 6.94, 26.62], [2.32, 4.16, 27.61], [4.76, 5.34, 28.18], [1.59, 6.4, 40.55], [3.18, 7.31, 38.13], [1.6, 6.4, 35.57], [3.13, 7.29, 33.07], [1.61, 6.41, 30.3], [4.77, 6.4, 40.55], [-3.17, 7.31, 38.13], [4.77, 6.4, 35.57], [-3.12, 7.28, 33.07], [4.77, 6.41, 30.79], [-1.58, 6.4, 40.55], [0.01, 7.31, 38.13], [-1.58, 6.4, 35.57], [0.0, 7.3, 32.9], [-1.6, 6.41, 30.3], [3.18, 3.65, 40.55], [4.77, 4.56, 38.13], [3.18, 3.65, 35.57], [4.77, 4.52, 33.09], [3.22, 3.63, 30.5], [6.36, 3.65, 40.55], [-1.58, 4.56, 38.13], [6.36, 3.65, 35.57], [-1.57, 4.57, 32.9], [6.31, 3.63, 30.49], [0.0, 3.65, 40.55], [1.59, 4.56, 38.13], [0.01, 3.65, 35.57], [1.58, 4.57, 32.9], [0.0, 3.63, 30.28], [4.77, 0.9, 40.55], [6.36, 1.81, 38.13], [4.77, 0.9, 35.57], [6.32, 1.83, 33.09], [4.77, 0.95, 30.49], [7.94, 0.9, 40.55], [0.01, 1.81, 38.13], [7.95, 0.9, 35.57], [0.0, 1.87, 33.07], [7.95, 0.9, 30.78], [1.59, 0.9, 40.55], [3.18, 1.81, 38.13], [1.6, 0.9, 35.57], [3.22, 1.84, 33.09], [1.58, 0.9, 30.79]], "relaxed_positions_A": [[-4.76, 8.25, 7.45], [2.38, 1.37, 8.1], [0.0, 2.75, 9.19], [2.39, 1.37, 11.07], [0.0, 2.75, 12.08], [0.0, 0.0, 13.05], [0.0, 2.75, 14.99], [0.0, 0.0, 15.97], [2.38, 1.38, 16.94], [0.0, 0.0, 18.88], [2.38, 1.38, 19.86], [0.0, 2.75, 20.83], [2.38, 1.38, 22.77], [0.0, 2.75, 23.75], [-4.76, 8.25, 24.72], [0.01, 2.55, 26.65], [4.78, 8.23, 28.24], [2.54, 1.46, 28.25], [-2.38, 4.13, 7.45], [-0.0, 5.5, 8.1], [-2.38, 6.87, 9.19], [0.0, 5.5, 11.07], [-2.38, 6.88, 12.08], [-2.38, 4.13, 13.05], [-2.38, 6.88, 14.99], [-2.38, 4.13, 15.97], [0.0, 5.5, 16.94], [-2.38, 4.13, 18.88], [0.0, 5.5, 19.86], [-2.38, 6.88, 20.83], [0.0, 5.5, 22.77], [-2.38, 6.88, 23.75], [-2.36, 4.14, 24.73], [-2.53, 6.96, 26.64], [-2.31, 4.16, 27.66], [-0.0, 5.5, 27.74], [0.0, 8.25, 7.45], [7.15, 1.37, 8.1], [4.77, 2.75, 9.19], [7.15, 1.37, 11.07], [4.76, 2.75, 12.08], [4.76, 0.0, 13.05], [4.76, 2.75, 14.99], [4.76, 0.0, 15.97], [7.15, 1.38, 16.94], [4.76, 0.0, 18.88], [7.15, 1.38, 19.86], [4.76, 2.75, 20.83], [7.15, 1.38, 22.77], [4.76, 2.75, 23.75], [0.0, 8.22, 24.73], [4.76, 2.75, 26.63], [0.01, 8.17, 27.66], [7.0, 1.45, 28.23], [2.38, 4.13, 7.45], [4.76, 5.5, 8.1], [2.38, 6.87, 9.19], [4.77, 5.5, 11.07], [2.38, 6.88, 12.08], [2.38, 4.13, 13.05], [2.38, 6.88, 14.99], [2.38, 4.13, 15.97], [4.76, 5.5, 16.94], [2.38, 4.13, 18.88], [4.76, 5.5, 19.86], [2.38, 6.88, 20.83], [4.76, 5.5, 22.77], [2.38, 6.88, 23.75], [2.36, 4.14, 24.74], [2.56, 6.96, 26.65], [2.31, 4.16, 27.68], [4.77, 5.31, 28.25], [1.59, 6.4, 40.56], [3.18, 7.32, 38.14], [1.59, 6.4, 35.57], [3.1, 7.28, 33.09], [1.61, 6.41, 30.37], [4.76, 6.4, 40.56], [-3.17, 7.32, 38.14], [4.77, 6.4, 35.57], [-3.11, 7.28, 33.1], [4.76, 6.42, 30.85], [-1.59, 6.4, 40.56], [0.0, 7.32, 38.14], [-1.59, 6.4, 35.57], [-0.0, 7.32, 32.91], [-1.61, 6.42, 30.37], [3.17, 3.65, 40.56], [4.77, 4.57, 38.14], [3.18, 3.65, 35.57], [4.77, 4.54, 33.12], [3.22, 3.63, 30.58], [6.35, 3.65, 40.56], [-1.59, 4.57, 38.14], [6.35, 3.65, 35.57], [-1.58, 4.58, 32.91], [6.31, 3.62, 30.55], [-0.0, 3.65, 40.56], [1.59, 4.57, 38.14], [0.0, 3.65, 35.57], [1.58, 4.58, 32.92], [0.0, 3.63, 30.37], [4.76, 0.9, 40.56], [6.35, 1.82, 38.14], [4.77, 0.9, 35.57], [6.31, 1.85, 33.1], [4.78, 0.96, 30.55], [7.94, 0.9, 40.56], [0.0, 1.82, 38.14], [7.94, 0.9, 35.57], [-0.0, 1.91, 33.09], [7.94, 0.9, 30.85], [1.59, 0.9, 40.56], [3.18, 1.82, 38.14], [1.59, 0.9, 35.57], [3.21, 1.84, 33.12], [1.58, 0.9, 30.85]], "largest_force_eV_per_A": 0.018}, "notes_on_the_results": {"warnings": ["r²SCAN all but closes Mg₂Sn's gap, so its edges are less sure.", "The Fermi level has reached r²SCAN's own conduction band, whose carriers hold it back, so the barriers are less sure. The edges are read just behind the relaxed atoms.", "A negative barrier's size isn't reliable, since the edges were corrected after the charge had settled, and the k-mesh misses the band's extremum. It means that there is little or no barrier, and that the other is about the gap."]}, "run_times": ["structure search with the learned potential PET-MAD and D3 (117 atoms): 144 s on 16 vCPUs (AMD EPYC).", "r²SCAN+rVV10 potentials and edges of a bulk crystal in our DFT code (3 atoms): 4 s on 16 vCPUs (AMD EPYC).", "HSE06 band edges of a bulk crystal in our DFT code (3 atoms): 6 s on 16 vCPUs (AMD EPYC).", "r²SCAN+rVV10 relaxation of a slab in our DFT code, 3 runs (45 to 117 atoms): 33 to 282 s each on 16 vCPUs (AMD EPYC, Intel Xeon).", "r²SCAN+rVV10 single point of a slab in our DFT code, 3 runs (45 to 117 atoms): 89 to 429 s each on 16 vCPUs (AMD EPYC, Intel Xeon)."]}